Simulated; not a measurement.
{"formula": "La2IrGa10", "space_group": "I4/mmm", "property": "plasma frequency and Fermi velocity", "method": {"name": "r²SCAN", "program": "The DFT code and BoltzTraP2 26.3.1", "known_error": "In our tests on 28 metals, its plasma frequencies missed the measured ones by 13% in the median and were mostly too high, most of all in the magnets Fe and FeSn, at 1.7 and 2.6 times the measured."}, "notes": ["BoltzTraP2 interpolated the bands from 3553 irreducible k-points. The sums over the Fermi surface are at 300 K, without spin–orbit coupling. The plasma frequency is Drude's, unscreened. All electrons are taken to have one mean free path λ, which isn't calculated. Correlations that make electrons heavier are left out."], "values": {"plasma_frequency_eV": 3.59, "rms_fermi_velocity_1e5_m_per_s": 5.85, "resistivity_times_mean_free_path_1e-16_ohm_m2": 24.3, "lowest_plasma_frequency_eV": 2.73, "highest_plasma_frequency_eV": 3.96, "resistivity_times_mean_free_path_along_best_axis_1e-16_ohm_m2": 20.6, "resistivity_times_mean_free_path_along_worst_axis_1e-16_ohm_m2": 38.4}, "structure": {"cell": {"a": 4.366, "c": 26.579}, "sites": [["La", "4e", 0, 0, 0.1423], ["Ir", "2a", 0, 0, 0], ["Ga", "4d", 0, 0.5, 0.25], ["Ga", "4e", 0, 0, 0.3026], ["Ga", "4e", 0, 0, 0.3943], ["Ga", "8g", 0, 0.5, 0.0496]], "relaxed_in": "r²SCAN", "starting_structure": "a guess, made by putting other elements into another crystal's structure, and relaxing or resizing it with learned potentials"}, "ground_state": {"method": "r²SCAN", "program": "dft", "energy_above_hull_meV_per_atom": 0, "magnetic_order": "none"}, "notes_on_the_results": {"notes": ["The plasma frequency is 3.96 eV in the ab plane and 2.73 along c, with a root mean square of 3.59. On their own k-mesh, these sums have 0.28 states per eV and atom at the Fermi level.", "The resistivity times λ is 20.6 × 10⁻¹⁶ Ω m² in the ab plane and 38.4 along c, with a harmonic mean of 24.3."]}, "run_times": {"this_property": ["r²SCAN single point with band energies, 12 runs (13 atoms, 243 k-points): from 8 s (bands at 40 k-points) to 69 s (bands at 1,777 k-points) on 16 vCPUs (AMD EPYC), summing to 7.0 min.", "BoltzTraP2, band interpolation and Boltzmann transport, 5 runs (13 atoms, 6 bands): from 4 s (40 irreducible k-points) to 16 s (1,380 irreducible k-points) on 4 vCPUs (AMD EPYC), summing to 38 s.", "BoltzTraP2, band interpolation and Boltzmann transport (13 atoms, 6 bands, 3,553 irreducible k-points): 57 s on 32 vCPUs (AMD EPYC).", "Together these used 2.4 vCPU-hours."]}}